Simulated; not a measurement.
{"property": "energy of a planar fault in a random alloy", "host": "Ti", "host_structure": "hcp", "alloy": "none", "fault": "midpoint of the slip by 1/3[1 -1 0 0] on (0 0 0 1)", "series": ["The midpoint of the slip by 1/3[1 -1 0 0] on (0 0 0 1) in hcp Ti(1−x)Al(x)", "The midpoint of the slip by 1/3[1 -1 0 0] on (0 0 0 1) in hcp Ti(1−x)Zr(x)"], "definition": "The energy is the excess over the same cell before it slips, for each unit of area. The midpoint lies at or near the top of the slip's barrier. This is a pure end of the alloys' series, in their cell and settings, which are less converged than those of a pure crystal's own record.", "method": "r²SCAN, with plane waves and PAW, in a leaning periodic cell of 72 atoms with no vacuum, and one fault in its 14 Å. Its volume and c/a and atoms were relaxed. After each slip the atoms and the cell's height relaxed again, with each atomic plane's centre held sideways. The plane waves faded out smoothly about a cutoff of 360 eV, with Gaussian smearing of 0.2 eV, and energies are taken to zero width. It was relaxed on 3×3×2 k-points, and its energy is on 5×5×4. The DFT code's search for lower electronic states ran on each final structure, on the coarser mesh, and included magnetic ones. PBEsol and RPBE repeated it as single points on r²SCAN's structures, at 330 and 330 eV. The structures were scaled by 0.989 for PBEsol and 1.011 for RPBE, which brings the pure host to that functional's own volume. There is no spin–orbit coupling, and no vibration or temperature.", "known_errors": "The energy of slip hasn't been checked against measurements. Denser k-meshes moved three metallic alloys' energies by about 2 mJ/m² or less, which is up to a third of a small one. Six pure metals in this short cell were within 3 mJ/m² of their own records, which is 16% for Ag. Dilute cells from different seeds can be alike, and then understate the error. ", "fault_energy_mJ_per_m2": {"r2SCAN": 427, "PBEsol": 342, "RPBE": 351}, "agreement": "The methods agree on the sign. They span 85, or 23% of their mean size.", "at_the_fault_r2SCAN": {"on_the_coarser_mesh_mJ_per_m2": 415, "expansion_along_the_normal_ang": 0.08, "bonds_across_a_plane": {"Ti–Ti": {"count": 24.0, "mean_ang": 2.838}}}, "before_the_slip_r2SCAN": {"a_ang": 2.936, "c_ang": 4.636, "a_over_the_host's": 1.0002, "bonds_in_the_cell": {"Ti–Ti": {"count": 432.0, "mean_ang": 2.904}}, "cell_ang": [[8.809, -5.086, 0.0], [0.0, 10.172, 0.0], [0.0, 0.0, 13.909]], "atoms_ang": ["Ti 1.468 0.848 1.159", "Ti 2.936 3.391 1.159", "Ti 4.405 0.848 1.159", "Ti 5.873 3.391 1.159", "Ti 7.341 0.848 1.159", "Ti 0.000 8.477 1.159", "Ti 1.468 5.934 1.159", "Ti 2.936 -1.695 1.159", "Ti 4.405 5.934 1.159", "Ti 5.873 -1.695 1.159", "Ti 7.341 -4.238 1.159", "Ti 0.000 3.391 1.159", "Ti 2.936 1.695 3.477", "Ti 4.405 4.238 3.477", "Ti 5.873 1.695 3.477", "Ti 7.341 4.238 3.477", "Ti 0.000 6.782 3.477", "Ti 1.468 -0.848 3.477", "Ti 2.936 6.782 3.477", "Ti 4.405 -0.848 3.477", "Ti 5.873 -3.391 3.477", "Ti 7.341 -0.848 3.477", "Ti 0.000 1.695 3.477", "Ti 1.468 4.238 3.477", "Ti 1.468 0.848 5.795", "Ti 2.936 3.391 5.795", "Ti 4.405 0.848 5.795", "Ti 5.873 3.391 5.795", "Ti 7.341 0.848 5.795", "Ti 0.000 8.477 5.795", "Ti 1.468 5.934 5.795", "Ti 2.936 -1.695 5.795", "Ti 4.405 5.934 5.795", "Ti 5.873 -1.695 5.795", "Ti 7.341 -4.238 5.795", "Ti 0.000 3.391 5.795", "Ti 2.936 1.695 8.114", "Ti 4.405 4.238 8.114", "Ti 5.873 1.695 8.114", "Ti 7.341 4.238 8.114", "Ti 0.000 6.782 8.114", "Ti 1.468 -0.848 8.114", "Ti 2.936 6.782 8.114", "Ti 4.405 -0.848 8.114", "Ti 5.873 -3.391 8.114", "Ti 7.341 -0.848 8.114", "Ti 0.000 1.695 8.114", "Ti 1.468 4.238 8.114", "Ti 1.468 0.848 10.432", "Ti 2.936 3.391 10.432", "Ti 4.405 0.848 10.432", "Ti 5.873 3.391 10.432", "Ti 7.341 0.848 10.432", "Ti 0.000 8.477 10.432", "Ti 1.468 5.934 10.432", "Ti 2.936 -1.695 10.432", "Ti 4.405 5.934 10.432", "Ti 5.873 -1.695 10.432", "Ti 7.341 -4.238 10.432", "Ti 0.000 3.391 10.432", "Ti 2.936 1.695 12.750", "Ti 4.405 4.238 12.750", "Ti 5.873 1.695 12.750", "Ti 7.341 4.238 12.750", "Ti 0.000 6.782 12.750", "Ti 1.468 -0.848 12.750", "Ti 2.936 6.782 12.750", "Ti 4.405 -0.848 12.750", "Ti 5.873 -3.391 12.750", "Ti 7.341 -0.848 12.750", "Ti 0.000 1.695 12.750", "Ti 1.468 4.238 12.750"]}, "notes_on_the_results": {"doubts": ["For 1 of the structures r²SCAN's search found a state with moments on most atoms of an element, of up to 0.5 μB, and up to 2.9 meV an atom lower. The host isn't a magnet, so that was taken as the functional's error, and the state without spin is given."]}, "run_times": ["r²SCAN relaxation of the perfect crystal, in the DFT code (2 atoms): 17 s on 8 vCPUs (AMD EPYC).", "r²SCAN relaxation and single point of the perfect alloy, in the DFT code (72 atoms): 724 s on 16 vCPUs (Intel Xeon).", "r²SCAN relaxation and single point of the alloy, slipped on one plane, in the DFT code (72 atoms): 813 s on 16 vCPUs (AMD EPYC).", "PBEsol search for the perfect crystal's volume, in the DFT code (2 atoms): 5 s on 8 vCPUs (AMD EPYC).", "PBEsol single points on r²SCAN's structures, in the DFT code, 2 runs (72 atoms): 44 to 78 s each on 16 vCPUs (AMD EPYC).", "RPBE search for the perfect crystal's volume, in the DFT code (2 atoms): 7 s on 8 vCPUs (AMD EPYC).", "RPBE single points on r²SCAN's structures, in the DFT code, 2 runs (72 atoms): 87 to 96 s each on 16 vCPUs (AMD EPYC, Intel Xeon)."]}